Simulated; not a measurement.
{"formula": "Ba5Mo2N7", "space_group": "P-1", "property": "Bader charges", "method": {"name": "r²SCAN, with Bader's analysis of the density", "program": "our DFT code", "known_error": "In our tests on over 100 crystals, our DFT code's and VASP's mean charges of an element differed by 0.01 e in the median, and by about 0.3 e at most, in perchlorates, where our DFT code's match a calculation with all the electrons."}, "notes": ["Sites are numbered by element in the order of the structure's list, and are given only where an element's atoms differ by 0.05 e or more.", "A Bader charge is not an oxidation state: in a salt it's usually smaller, and in an alloy it also counts how the atoms share the space.", "Our own script averages the atoms' charges, and gives any maximum of the density on a bond between two like atoms of a non-metal or metalloid to those atoms."], "structure": {"cell": {"a": 6.769, "b": 9.646, "c": 9.748, "alpha": 65.06, "beta": 82.56, "gamma": 90.28}, "sites": [["Ba", "2i", 0.0997, 0.2116, 0.4171], ["Ba", "2i", 0.2039, 0.4124, 0.6526], ["Ba", "2i", 0.2303, 0.0094, 0.0683], ["Ba", "2i", 0.361, 0.5855, 0.1693], ["Ba", "2i", 0.3867, 0.8399, 0.7361], ["Mo", "2i", 0.0767, 0.3633, 0.0232], ["Mo", "2i", 0.3815, 0.7848, 0.4073], ["N", "2i", 0.0524, 0.557, 0.832], ["N", "2i", 0.0785, 0.7936, 0.9755], ["N", "2i", 0.1649, 0.67, 0.3975], ["N", "2i", 0.272, 0.9429, 0.4496], ["N", "2i", 0.3289, 0.3075, 0.066], ["N", "2i", 0.4515, 0.1403, 0.7818], ["N", "2i", 0.4793, 0.3368, 0.4349]], "relaxed_in": "r²SCAN", "starting_structure": "a guess, made by putting other elements into another crystal's structure, and relaxing or resizing it with learned potentials"}, "values": {"mean_charges_e": {"Ba": 1.42, "Mo": 1.93, "N": -1.56}, "charges_of_unlike_sites_e": {"Mo1": 1.79, "Mo2": 2.06, "N1": -1.52, "N2": -1.56, "N3": -1.57, "N4": -1.58, "N5": -1.56, "N6": -1.59, "N7": -1.57}, "mean_basin_volumes_Å3": {"Ba": 26.1, "Mo": 12.5, "N": 18.6}}, "ground_state": {"method": "r²SCAN", "program": "our DFT code", "energy_above_hull_meV_per_atom": 0, "magnetic_order": "none"}, "notes_on_the_results": {"notes": ["The remaining notes are on the crystal's structure and ground state.", "At its size, the gap in r²SCAN is typically 20 to 40% too narrow, by our tests, and can be under half the real one."]}, "run_times": {"this_property": ["Our DFT code, r²SCAN single point with Bader charges (28 atoms, 80 k-points): 43 s on 16 vCPUs (AMD EPYC)."]}}